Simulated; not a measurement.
{"material": "Fm-3m K₂Se(110) on Fm-3m RbH(100)", "family": "junctions of semiconductors and insulators", "design": {"substrate": "RbH", "film": "K2Se", "fit": 1}, "method": "One abrupt interface between two stoichiometric slabs in vacuum, at 0 K, with the film strained to the substrate. Indices are on the axes of each space group's standard setting. Each crystal was relaxed beforehand in r²SCAN+rVV10 in VASP. The learned potential PET-MAD ranked its faces and endings, and with D3 chose the arrangement, and but for magnetic metals and some other magnets set the film's thinning and inner displacements and each slab's far face, which DFT holds as they are. r²SCAN+rVV10 in our DFT code (PAW, 480 eV, dipole correction) relaxed up to 6 Å on each side of the interface, and the same atoms of each slab alone, for up to three pairs of endings. The values are those of the pair with the highest work of separation less the cost of its two cuts, which is the potential's less what the bare slabs gain in DFT. Band edges are those of the unstrained bulk crystals in HSE06, plus any spin–orbit shift from r²SCAN in VASP, lined up by the atoms' potentials in each slab's middle, and followed to the interface along any field there.", "check_against_measurements": {"summary": "The valence offsets were compared with published measurements on 103 pairs, whatever face was measured, and the conduction offsets on 40, many of them derived from measured gaps. They were 0.91 and 0.93 eV off (root mean square). Half of the valence offsets were within 0.38 eV, but 19 missed by over 1 eV, and the worst by 3.9 eV. Sorted afterwards, those with a face that is said to be made neutral by a partly filled plane, or with a warning of a field, did no better than predicting no change, and those with a gap of over 6 eV were about 1.2 eV off. The work and the dipole are unchecked. About a fifth of the library was added after this comparison: most of its magnets, ordered alloys and semimetals, every crystal of over 24 atoms, and those with Pr, Nd or a noble gas.", "properties": {"valence offset": {"bar": "missed, with a mean error in a change of 0.92 eV, against a bar of 0.35 and 1.76 for predicting no change", "least_change_taken_as_resolved": "0.95 eV"}, "conduction offset": {"bar": "missed, with a mean error in a change of 0.70 eV, against a bar of 0.35 and 1.42 for predicting no change", "least_change_taken_as_resolved": "0.95 eV"}}}, "known_limit": "Our DFT code often warns that a k-mesh, which is shifted off Γ, lacks the crystal's symmetry. For 107 bulk crystals with that warning, the HSE06 gaps were within 0.1 eV of VASP's. Its effect on the slabs is untested.", "warnings": ["Nothing tests how far the two crystals would react in time, or whether this interface could be grown. Other faces, endings or oxygen contents can give very different values."], "substrate": {"formula": "RbH", "space_group": "Fm-3m", "lattice_lengths_A": [5.961, 5.961, 5.961], "face": "(100)", "cells_in_the_ending": 1, "outer_planes_before_relaxing": "RbH, RbH at 3.0 Å", "on_the_relaxed_bare_face": "each element's outermost atom lies at a depth of 0.0 Å for Rb and 0.1 Å for H", "hse06_gap_eV": 3.9, "r2scan_rvv10_gap_without_spin_orbit_coupling_eV": 3.24, "spin_orbit_coupling_included": true, "bare_ionisation_energy_eV": 4.0, "bare_electron_affinity_eV": 0.09}, "film": {"formula": "K2Se", "space_group": "Fm-3m", "lattice_lengths_A": [7.636, 7.636, 7.636], "face": "(110)", "cells_in_the_ending": 1, "outer_planes_before_relaxing": "K₂Se, K₂Se at 2.7 Å", "on_the_relaxed_bare_face": "each element's outermost atom lies at a depth of 0.0 Å for K and 0.2 Å for Se", "note": "The lattice lengths are the unstrained crystal's, and the bare levels the strained film's.", "hse06_gap_eV": 2.96, "r2scan_rvv10_gap_without_spin_orbit_coupling_eV": 2.48, "spin_orbit_coupling_included": true, "bare_ionisation_energy_eV": 4.41, "bare_electron_affinity_eV": 1.45}, "fit": "4 cells of K₂Se(110) on 9 of RbH(100), with [1-11] along [011], in 159.9 Å² and 210 atoms; the film is strained by +1.4% and −4.4% in the plane and +1.4% along its normal", "values": {"valence_offset_eV": 0.2, "conduction_offset_eV": -0.74, "work_of_separation_J_per_m2": 0.23, "shortest_distance_across_A": 2.8, "interface_dipole_eV": 0.62, "alignment": "straddling (type I), with the lower conduction edge in K₂Se and the higher valence edge in K₂Se"}, "standard_errors": {}, "definitions": {"valence_offset_eV": "The film's valence edge less the substrate's.", "conduction_offset_eV": "The film's conduction edge less the substrate's.", "work_of_separation_J_per_m2": "The energy to part the interface into two relaxed slabs, with the film still strained.", "shortest_distance_across_A": "The shortest distance between an atom of the substrate and one of the film.", "interface_dipole_eV": "How far joining raises the film's levels against the substrate's, from where a common vacuum level puts them."}, "search": ["the learned potential PET-MAD, with D3's dispersion, relaxed 32 placings, and has a work of separation of 0.28 J/m² for this one", "RbH ends, before relaxing and in one cell of its face, in RbH, RbH at 3.0 Å", "K₂Se ends, before relaxing and in one cell of its face, in K₂Se, K₂Se at 2.7 Å"], "other_endings": [], "bonding": "shortest distance across 2.80 Å (K–H, the film's atom first); contacts within 1.17 times their covalent radii and 0.7 Å of both atoms' shortest: K–Rb 2.5 per nm² at 3.44–3.54 Å, Se–Rb 4.4 per nm² at 3.64–3.98 Å", "structure": {"cell_A": [[-12.644, 0.0, 0.0], [-4.215, -12.644, 0.0], [0.0, 0.0, 50.4]], "symbols": "Rb H Rb H Rb H Rb H Rb H Rb H Rb H Rb H Rb H Rb H Rb H Rb H Rb H Rb H Rb H Rb H Rb H Rb H Rb H Rb H Rb H Rb H Rb H Rb H Rb H Rb H Rb H Rb H Rb H Rb H Rb H Rb H Rb H Rb H Rb H Rb H Rb H Rb H Rb H Rb H Rb H Rb H Rb H Rb H Rb H Rb H Rb H Rb H Rb H Rb H Rb H Rb H Rb H Rb H Rb H Rb H Rb H Rb H Rb H Rb H Rb H Rb H Rb H K K Se K K Se K K Se K K Se K K Se K K Se K K Se K K Se K K Se K K Se K K Se K K Se K K Se K K Se K K Se K K Se K K Se K K Se K K Se K K Se K K Se K K Se K K Se K K Se K K Se K K Se K K Se K K Se", "substrate_atoms": 126, "positions_from_the_learned_potential_A": [[-12.65, -8.43, 6.54], [-10.54, -6.33, 6.61], [-10.53, -6.31, 9.52], [-12.65, -8.43, 9.5], [-12.64, -8.43, 12.5], [-10.54, -6.32, 12.5], [-10.54, -6.32, 15.48], [-12.64, -8.43, 15.48], [-12.64, -8.43, 18.46], [-10.54, -6.32, 18.46], [-10.54, -6.37, 21.45], [-12.63, -8.43, 21.42], [-12.59, -8.45, 24.58], [-10.48, -6.47, 25.28], [-12.65, -4.22, 6.54], [-10.54, -2.11, 6.61], [-10.53, -2.1, 9.52], [-12.65, -4.21, 9.5], [-12.64, -4.21, 12.5], [-10.54, -2.11, 12.5], [-10.54, -2.11, 15.48], [-12.64, -4.21, 15.48], [-12.64, -4.21, 18.46], [-10.54, -2.11, 18.46], [-10.54, -2.13, 21.24], [-12.68, -4.29, 21.45], [-12.77, -4.33, 24.41], [-10.64, -2.24, 23.84], [-8.43, -8.43, 6.54], [-6.33, -6.33, 6.61], [-6.31, -6.31, 9.52], [-8.43, -8.43, 9.5], [-8.43, -8.43, 12.5], [-6.32, -6.32, 12.5], [-6.32, -6.32, 15.48], [-8.43, -8.43, 15.48], [-8.43, -8.43, 18.46], [-6.32, -6.32, 18.46], [-6.27, -6.25, 21.47], [-8.35, -8.35, 21.46], [-8.16, -8.44, 24.43], [-6.26, -5.99, 24.4], [-8.43, -4.22, 6.54], [-6.33, -2.11, 6.61], [-6.31, -2.1, 9.52], [-8.43, -4.21, 9.5], [-8.43, -4.21, 12.5], [-6.32, -2.11, 12.5], [-6.32, -2.11, 15.48], [-8.43, -4.21, 15.48], [-8.43, -4.21, 18.46], [-6.32, -2.11, 18.46], [-6.34, -2.2, 21.53], [-8.46, -4.29, 21.46], [-8.68, -4.1, 24.56], [-6.38, -2.25, 24.73], [-8.43, -0.0, 6.54], [-10.54, -10.54, 6.61], [-10.53, -10.53, 9.52], [-12.65, -12.64, 9.5], [-8.43, -0.0, 12.5], [-10.54, -10.54, 12.5], [-10.54, -10.54, 15.48], [-8.43, -0.0, 15.48], [-8.43, -0.0, 18.46], [-10.54, -10.54, 18.46], [-10.51, -10.52, 21.31], [-12.64, -12.63, 21.52], [-8.41, -0.06, 24.47], [-10.48, -10.23, 23.96], [-4.22, -8.43, 6.54], [-2.11, -6.33, 6.61], [-14.74, -6.31, 9.52], [-4.22, -8.43, 9.5], [-4.21, -8.43, 12.5], [-2.11, -6.32, 12.5], [-2.11, -6.32, 15.48], [-4.21, -8.43, 15.48], [-4.21, -8.43, 18.46], [-2.11, -6.32, 18.46], [-2.14, -6.38, 21.3], [-4.3, -8.52, 21.44], [-4.48, -8.42, 24.43], [-14.81, -6.69, 23.98], [-4.22, -4.22, 6.54], [-2.11, -2.11, 6.61], [-2.1, -2.1, 9.52], [-4.22, -4.21, 9.5], [-4.21, -4.21, 12.5], [-2.11, -2.11, 12.5], [-2.11, -2.11, 15.48], [-4.21, -4.21, 15.48], [-4.21, -4.21, 18.46], [-2.11, -2.11, 18.46], [-2.04, -2.04, 21.53], [-4.14, -4.14, 21.47], [-3.86, -4.28, 24.43], [-2.0, -1.96, 24.72], [-4.22, -0.0, 6.54], [-6.33, -10.54, 6.61], [-6.31, -10.53, 9.52], [-8.43, -12.64, 9.5], [-4.21, -0.0, 12.5], [-6.32, -10.54, 12.5], [-6.32, -10.54, 15.48], [-4.21, -0.0, 15.48], [-4.21, -0.0, 18.46], [-6.32, -10.54, 18.46], [-6.37, -10.62, 21.46], [-4.27, -0.1, 21.46], [-8.78, -12.54, 24.45], [-6.35, -10.86, 24.41], [-0.0, -0.0, 6.54], [-14.76, -10.54, 6.61], [-14.74, -10.53, 9.52], [-4.22, -12.64, 9.5], [0.0, 0.0, 12.5], [-14.75, -10.54, 12.5], [-14.75, -10.54, 15.48], [0.0, 0.0, 15.48], [0.0, 0.0, 18.46], [-14.75, -10.54, 18.46], [-14.73, -10.47, 21.48], [-16.79, -12.57, 21.48], [-12.37, -0.11, 24.52], [-14.72, -10.42, 25.26], [-9.38, -8.51, 43.86], [-11.48, -5.1, 43.86], [-6.22, -8.39, 43.71], [-9.43, -3.65, 41.09], [-11.43, -9.96, 41.1], [-10.43, -6.81, 41.21], [-9.43, -8.38, 38.41], [-11.44, -5.22, 38.41], [-10.43, -11.54, 38.41], [-13.65, -6.8, 35.67], [-7.22, -6.8, 35.67], [-10.43, -6.8, 35.67], [-9.43, -8.38, 32.93], [-11.44, -5.22, 32.93], [-10.43, -11.54, 32.93], [-13.67, -6.79, 30.24], [-11.42, -9.97, 30.26], [-10.44, -6.8, 30.24], [-9.52, -8.41, 27.6], [-11.38, -5.17, 27.63], [-10.45, -11.52, 27.52], [-5.16, -5.35, 43.86], [-7.27, -1.94, 43.86], [-2.0, -5.23, 43.71], [-5.22, -0.49, 41.09], [-7.22, -6.8, 41.1], [-6.22, -3.64, 41.21], [-5.22, -5.22, 38.41], [-7.22, -2.06, 38.41], [-6.22, -8.38, 38.41], [-9.43, -3.64, 35.67], [-3.01, -3.64, 35.67], [-6.22, -3.64, 35.67], [-5.22, -5.22, 32.93], [-7.22, -2.06, 32.93], [-6.22, -8.38, 32.93], [-9.41, -3.61, 30.21], [-7.21, -6.8, 30.26], [-6.22, -3.66, 30.14], [-5.36, -5.41, 27.41], [-7.1, -1.96, 27.49], [-6.24, -8.41, 27.6], [-0.95, -2.19, 43.86], [-7.27, -11.42, 43.86], [-10.43, -2.07, 43.71], [-5.22, -9.97, 41.09], [-3.0, -3.63, 41.1], [-2.0, -0.48, 41.21], [-1.0, -2.06, 38.41], [-7.22, -11.54, 38.41], [-2.01, -5.22, 38.41], [-5.22, -0.48, 35.67], [-11.44, -0.48, 35.67], [-2.01, -0.48, 35.67], [-1.0, -2.06, 32.93], [-7.22, -11.54, 32.93], [-2.01, -5.22, 32.93], [-5.2, -0.46, 30.2], [-3.02, -3.66, 30.19], [-2.0, -0.49, 30.12], [-1.08, -2.2, 27.47], [-7.09, -11.42, 27.36], [-2.0, -5.26, 27.49], [-13.59, -11.67, 43.86], [-3.05, -8.26, 43.86], [-10.43, -11.55, 43.71], [-13.65, -6.81, 41.09], [-11.43, -0.47, 41.1], [-14.65, -9.97, 41.21], [-13.65, -11.54, 38.41], [-3.01, -8.38, 38.41], [-10.43, -2.06, 38.41], [-5.22, -9.96, 35.67], [-11.44, -9.96, 35.67], [-14.65, -9.96, 35.67], [-13.65, -11.54, 32.93], [-3.01, -8.38, 32.93], [-10.43, -2.06, 32.93], [-5.23, -9.98, 30.25], [-11.45, -0.5, 30.2], [-14.66, -9.95, 30.24], [-13.68, -11.57, 27.65], [-2.93, -8.38, 27.53], [-10.39, -2.04, 27.46]], "relaxed_positions_A": [[-12.65, -8.43, 6.54], [-10.54, -6.33, 6.61], [-10.53, -6.31, 9.52], [-12.65, -8.43, 9.5], [-12.64, -8.43, 12.5], [-10.54, -6.32, 12.5], [-10.54, -6.32, 15.48], [-12.64, -8.43, 15.48], [-12.64, -8.43, 18.46], [-10.54, -6.32, 18.46], [-10.53, -6.36, 21.45], [-12.63, -8.43, 21.42], [-12.6, -8.45, 24.52], [-10.48, -6.47, 25.31], [-12.65, -4.22, 6.54], [-10.54, -2.11, 6.61], [-10.53, -2.1, 9.52], [-12.65, -4.21, 9.5], [-12.64, -4.21, 12.5], [-10.54, -2.11, 12.5], [-10.54, -2.11, 15.48], [-12.64, -4.21, 15.48], [-12.64, -4.21, 18.46], [-10.54, -2.11, 18.46], [-10.54, -2.13, 21.25], [-12.68, -4.29, 21.46], [-12.76, -4.32, 24.42], [-10.62, -2.21, 23.87], [-8.43, -8.43, 6.54], [-6.33, -6.33, 6.61], [-6.31, -6.31, 9.52], [-8.43, -8.43, 9.5], [-8.43, -8.43, 12.5], [-6.32, -6.32, 12.5], [-6.32, -6.32, 15.48], [-8.43, -8.43, 15.48], [-8.43, -8.43, 18.46], [-6.32, -6.32, 18.46], [-6.27, -6.25, 21.46], [-8.35, -8.36, 21.46], [-8.17, -8.43, 24.42], [-6.24, -6.01, 24.42], [-8.43, -4.22, 6.54], [-6.33, -2.11, 6.61], [-6.31, -2.1, 9.52], [-8.43, -4.21, 9.5], [-8.43, -4.21, 12.5], [-6.32, -2.11, 12.5], [-6.32, -2.11, 15.48], [-8.43, -4.21, 15.48], [-8.43, -4.21, 18.46], [-6.32, -2.11, 18.46], [-6.35, -2.19, 21.53], [-8.46, -4.28, 21.46], [-8.66, -4.11, 24.56], [-6.38, -2.25, 24.75], [-8.43, -0.0, 6.54], [-10.54, -10.54, 6.61], [-10.53, -10.53, 9.52], [-12.65, -12.64, 9.5], [-8.43, 0.0, 12.5], [-10.54, -10.54, 12.5], [-10.54, -10.54, 15.48], [-8.43, 0.0, 15.48], [-8.43, 0.0, 18.46], [-10.54, -10.54, 18.46], [-10.51, -10.51, 21.3], [-12.64, -12.62, 21.51], [-8.4, -0.05, 24.46], [-10.49, -10.27, 23.98], [-4.22, -8.43, 6.54], [-2.11, -6.33, 6.61], [-14.74, -6.31, 9.52], [-4.22, -8.43, 9.5], [-4.21, -8.43, 12.5], [-2.11, -6.32, 12.5], [-2.11, -6.32, 15.48], [-4.21, -8.43, 15.48], [-4.21, -8.43, 18.46], [-2.11, -6.32, 18.46], [-2.14, -6.38, 21.3], [-4.29, -8.52, 21.45], [-4.47, -8.44, 24.42], [-14.8, -6.64, 24.01], [-4.22, -4.22, 6.54], [-2.11, -2.11, 6.61], [-2.1, -2.1, 9.52], [-4.22, -4.21, 9.5], [-4.21, -4.21, 12.5], [-2.11, -2.11, 12.5], [-2.11, -2.11, 15.48], [-4.21, -4.21, 15.48], [-4.21, -4.21, 18.46], [-2.11, -2.11, 18.46], [-2.05, -2.04, 21.53], [-4.14, -4.14, 21.47], [-3.86, -4.28, 24.43], [-2.0, -1.96, 24.74], [-4.22, -0.0, 6.54], [-6.33, -10.54, 6.61], [-6.31, -10.53, 9.52], [-8.43, -12.64, 9.5], [-4.21, 0.0, 12.5], [-6.32, -10.54, 12.5], [-6.32, -10.54, 15.48], [-4.21, 0.0, 15.48], [-4.21, 0.0, 18.46], [-6.32, -10.54, 18.46], [-6.37, -10.62, 21.46], [-4.27, -0.09, 21.46], [-8.78, -12.55, 24.45], [-6.37, -10.84, 24.43], [-0.0, -0.0, 6.54], [-14.76, -10.54, 6.61], [-14.74, -10.53, 9.52], [-4.22, -12.64, 9.5], [0.0, 0.0, 12.5], [-14.75, -10.54, 12.5], [-14.75, -10.54, 15.48], [0.0, 0.0, 15.48], [0.0, 0.0, 18.46], [-14.75, -10.54, 18.46], [-14.74, -10.48, 21.46], [-16.8, -12.58, 21.47], [-12.38, -0.11, 24.52], [-14.73, -10.41, 25.28], [-9.38, -8.52, 43.9], [-11.48, -5.1, 43.9], [-6.22, -8.39, 43.75], [-9.43, -3.66, 41.13], [-11.44, -9.96, 41.14], [-10.44, -6.81, 41.25], [-9.43, -8.38, 38.45], [-11.44, -5.22, 38.45], [-10.44, -11.55, 38.45], [-13.65, -6.8, 35.71], [-7.22, -6.8, 35.71], [-10.44, -6.81, 35.71], [-9.43, -8.38, 32.97], [-11.44, -5.22, 32.97], [-10.44, -11.55, 32.97], [-13.68, -6.79, 30.26], [-11.42, -9.97, 30.27], [-10.44, -6.8, 30.26], [-9.52, -8.4, 27.58], [-11.4, -5.18, 27.62], [-10.42, -11.53, 27.55], [-5.17, -5.36, 43.9], [-7.27, -1.94, 43.9], [-2.0, -5.23, 43.75], [-5.22, -0.49, 41.13], [-7.22, -6.8, 41.14], [-6.22, -3.65, 41.25], [-5.22, -5.22, 38.45], [-7.22, -2.06, 38.45], [-6.22, -8.39, 38.45], [-9.43, -3.64, 35.71], [-3.01, -3.64, 35.71], [-6.22, -3.64, 35.71], [-5.22, -5.22, 32.97], [-7.22, -2.06, 32.97], [-6.22, -8.39, 32.97], [-9.42, -3.61, 30.22], [-7.21, -6.8, 30.27], [-6.22, -3.66, 30.17], [-5.36, -5.4, 27.4], [-7.11, -1.96, 27.48], [-6.23, -8.4, 27.61], [-0.95, -2.2, 43.9], [-7.27, -11.43, 43.9], [-10.43, -2.07, 43.75], [-5.22, -9.98, 41.13], [-3.01, -3.64, 41.14], [-2.01, -0.49, 41.25], [-1.0, -2.06, 38.45], [-7.22, -11.54, 38.45], [-2.01, -5.22, 38.45], [-5.22, -0.48, 35.71], [-11.44, -0.48, 35.71], [-2.01, -0.48, 35.71], [-1.0, -2.06, 32.97], [-7.22, -11.54, 32.97], [-2.01, -5.22, 32.97], [-5.2, -0.47, 30.22], [-3.02, -3.66, 30.21], [-2.0, -0.49, 30.16], [-1.09, -2.18, 27.45], [-7.1, -11.41, 27.36], [-2.03, -5.25, 27.53], [-13.6, -11.68, 43.9], [-3.05, -8.26, 43.9], [-10.43, -11.56, 43.75], [-13.65, -6.82, 41.13], [-11.44, -0.48, 41.14], [-14.65, -9.97, 41.25], [-13.65, -11.55, 38.45], [-3.01, -8.38, 38.45], [-10.44, -2.06, 38.45], [-5.22, -9.96, 35.71], [-11.44, -9.96, 35.71], [-14.65, -9.97, 35.71], [-13.65, -11.55, 32.97], [-3.01, -8.38, 32.97], [-10.44, -2.06, 32.97], [-5.23, -9.98, 30.26], [-11.44, -0.51, 30.22], [-14.65, -9.95, 30.25], [-13.68, -11.57, 27.63], [-2.94, -8.38, 27.52], [-10.41, -2.05, 27.48]], "largest_force_eV_per_A": 0.033}, "run_times": ["structure search with the learned potential PET-MAD and D3 (210 atoms): 189 s on 16 vCPUs (AMD EPYC).", "r²SCAN+rVV10 potentials and edges of a bulk crystal in our DFT code, 2 runs (2 to 3 atoms): 5 s each on 16 vCPUs (AMD EPYC).", "HSE06 band edges of a bulk crystal in our DFT code, 2 runs (2 to 3 atoms): 5 to 11 s each on 16 vCPUs (AMD EPYC).", "r²SCAN+rVV10 relaxation of a slab in our DFT code, 3 runs (84 to 210 atoms): 52 to 346 s each on 16 vCPUs (AMD EPYC, Intel Xeon).", "r²SCAN+rVV10 single point of a slab in our DFT code, 3 runs (84 to 210 atoms): 44 to 209 s each on 16 vCPUs (AMD EPYC)."]}